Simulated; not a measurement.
{"formula": "Ra2H2Te", "space_group": "I4/mmm", "property": "band gap", "method": {"name": "HSE06, without phonons or spin–orbit coupling, but for the values that name the coupling", "program": "dft", "known_error": "In our tests on 150 semiconductors to which it gave 1 to 4 eV, HSE06 missed the measured gap by 0.3 eV on average, and was up to about 1 eV too narrow in ionic ones."}, "notes": ["HSE06's band edges were sought on its k-mesh, at points where the ground state's bands lie at or near their edges, and where its own levels pointed to a narrower gap. So a place that symmetry doesn't fix is usually taken from those bands, and is only rough.", "The change that spin–orbit coupling makes to the gap is from HSE06 made self-consistent with it.", "In our tests on 16 gaps under 4 eV, HSE06 with the coupling was 0.2 eV narrower than measured on average, and it can be 1 eV narrower in an ionic crystal.", "Coordinates of k are in the reciprocal axes of the conventional cell.", "The remaining notes are on the crystal's structure and ground state.", "Nearly all the compounds of Ra from which the hull is built are copies of like elements' compounds, so a missing competing phase is likelier than usual."], "structure": {"cell": {"a": 4.5, "c": 14.289}, "sites": [["Ra", "4e", 0, 0, 0.36], ["H", "4d", 0, 0.5, 0.25], ["Te", "2a", 0, 0, 0]], "relaxed_in": "r²SCAN+rVV10", "starting_structure": "a guess, made by putting other elements into another crystal's structure, with its cell estimated from like compounds, by learned potentials and a fit to DFT's volumes"}, "values": {"band_gap_eV": 2.6, "gap_type": "indirect, but nearly direct", "valence_top_at": "near k = (0.03, 0.03, 0)", "conduction_bottom_at": "zone-boundary point k = (0, 0, 1)", "least_direct_gap_eV": 2.62, "least_direct_gap_at": "zone-boundary point k = (0, 0, 1)", "band_gap_with_spin_orbit_eV": 2.29, "least_direct_gap_with_spin_orbit_eV": 2.32}, "ground_state": {"method": "r²SCAN+rVV10", "program": "dft", "energy_above_hull_meV_per_atom": 0, "band_gap_eV": 2.17, "band_gap_with_spin_orbit_eV": 1.9, "magnetic_order": "none"}, "run_times": {"this_property": ["HSE06 single point with band energies, 3 runs (5 atoms): from 4 s (32 k-points, bands at 1 k-point) to 21 s (75 k-points, bands at 4 k-points) on 16 vCPUs, summing to 33 s.", "HSE06+SOC single point with band energies (5 atoms, 32 k-points, bands at 1 k-point): 5.2 min on 32 vCPUs (Intel Xeon).", "Together these used 2.9 vCPU-hours."]}}